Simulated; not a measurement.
{"property": "nucleation of a metal on a surface: a small cluster, flat against heaped", "metal": "Rh", "atoms": 3, "substrate": "graphene", "series": ["Rh clusters on graphene, by the number of atoms", "Clusters of 3 atoms on graphene, by the metal", "Clusters of 3 Rh atoms, by the substrate"], "slab": "It's one free-standing layer. Its cell has 50 atoms.", "method": "Plane-wave PAW DFT in our DFT code, with a dipole correction, a 4×4 k-mesh and 0.05 eV of Gaussian smearing, from which the energies are extrapolated to none. r²SCAN+rVV10 (cutoff 450 eV) chose the structures. PBEsol (420 eV) and rev-vdW-DF2 (420 eV) relaxed those again wherever they give a value, with no wider search. Each of these has its own lattice constant. In our DFT code each final energy had a search for lower electronic states with collinear spins, which doesn't try every magnetic order. There is no spin–orbit, zero-point or thermal term, and no vibrations were calculated. The free atom is in each method's lowest state, which needn't be the real atom's.", "search": "The learned potentials PET-MAD-S v1.6.0 and PET-OMat-S v1.0.0 (with D3) and a third one relaxed 370 random, grown and altered starts, and any that split or came within 4.3 Å of its periodic image was dropped. r²SCAN+rVV10 at 450 eV on a 2×2 k-mesh shifted off Γ began to relax 18 of their low structures, and went on with 8, of which 3 had the full settings. A potential also chose some of the relaxations' steps, but every structure here ends on DFT's own forces (at most 0.06 eV/Å, or 0.08 in the other relaxed methods).", "definitions": "A cluster is heaped if an atom sits on top of others, or stands over 1.2 Å above one and clearly further from the slab, so an upright one counts. Any other is called flat, and can be tilted, puckered or even three-dimensional. Either may be a saddle. One under which a bond of the slab has parted counts apart, as reacted. Reactions, alloying and defects weren't searched for. But for their difference, the energies are of the lower of flat and heaped, and a positive binding is a gain.", "known_errors": "This method missed our own marks against measurements. In r²SCAN+rVV10, dimers' binding on metals had a median error of 47% (0.09 eV; always guessing the measured median gives 34%), too strong in 6 of 14, with the right sign in 10 of 11 changes over 0.1 eV. Lone atoms' binding, nearly all on metals, had a median error of 26% (0.53 eV; always guessing the measured median gives 15%), too strong in 21 of 26, with the right sign in 48 of 62 changes over 0.1 eV. Whether the flat cluster of six is the lower gave the observed wetting in 50 of 59 pairs, and wrongly said 'wets' in 9 and 'does not wet' in 0, while guessing that metals alone are wetted gets 50. No nitride, silica or passivated face was among these. A search of twice the effort from another seed, on 25 random pairs of this sort, ended over 0.1 eV lower for 8 of 129 structures and as much higher for 1 (by at most 1.2 eV, or 11% of that one's binding against free atoms). It found 6 forms that the first hadn't, and missed 3. With a denser mesh (and a metal one layer thicker) or a wider sheet, the binding per atom of 12 clusters of four against free atoms moved by at most 0.09 eV (2%). Heaped less flat moved by at most 0.11 eV (10% of its mean size), but for one case whose new search missed the lowest heap, by 2.0 eV.", "energies_eV": {"heaped less flat, for the whole cluster (positive if flat is lower)": {"r²SCAN+rVV10": 0.12, "PBEsol": 0.43, "rev-vdW-DF2": 0.25}, "binding per atom, against lone adatoms": {"r²SCAN+rVV10": 1.12, "PBEsol": 1.0, "rev-vdW-DF2": 1.03}, "binding of the last atom, against a lone adatom": {"r²SCAN+rVV10": 1.95, "PBEsol": 1.87, "rev-vdW-DF2": 1.83}, "energy per atom over the bulk metal": {"r²SCAN+rVV10": 3.27, "PBEsol": 3.33, "rev-vdW-DF2": 3.19}, "binding per atom, against free atoms": {"r²SCAN+rVV10": 2.52, "PBEsol": 3.34, "rev-vdW-DF2": 2.92}}, "agreement_on_the_sign": {"heaped less flat, for the whole cluster (positive if flat is lower)": "all 3 methods agree", "binding per atom, against lone adatoms": "all 3 methods agree"}, "structures_in_r²SCAN+rVV10": {"surface_cell_ang": [[12.27, 0.0], [6.14, 10.63]], "flat": {"shape": "planar", "raised_atoms": 0, "distances_between_neighbours_ang": [2.58, 2.58, 2.59], "each_atom's_nearest_in_the_slab_ang": ["C 2.11, C 2.11", "C 2.11, C 2.11", "C 2.11, C 2.11"], "heights_over_the_clean_slab's_highest_atom_but_H_ang": [2.24, 2.24, 2.24], "largest_move_of_a_slab_atom_but_H_ang": 0.27, "bader_charge_e": 0.49, "atoms'_Hirshfeld_moments_muB": [0.9, 0.9, 0.9], "moment_of_the_cell_muB": 3.0, "work_function_eV": 3.54, "binding_within_the_cluster_lifted_off_and_frozen_eV": 5.26, "binding_of_that_frozen_cluster_to_the_slab_eV": 2.29, "distance_to_its_periodic_image_ang": 10.1, "atoms_from_its_middle_ang": ["Rh -1.49 0.00 0.00", "Rh 0.75 -1.29 0.00", "Rh 0.75 1.29 0.00"], "nearest_slab_atoms_ang": ["C -1.25 -0.72 -1.97", "C 0.01 -1.44 -1.97", "C -1.25 0.72 -1.97", "C 0.01 1.45 -1.97", "C 1.25 0.73 -1.97", "C 1.25 -0.72 -1.97", "C -2.47 -1.43 -2.16", "C -2.47 1.43 -2.16", "C 0.00 -2.86 -2.16", "C 0.00 2.86 -2.16", "C 2.48 1.43 -2.16", "C 2.48 -1.43 -2.16", "C -3.69 0.71 -2.24", "C -3.69 -0.71 -2.24", "C 1.23 -3.55 -2.24", "C 2.47 -2.84 -2.24", "C 1.23 3.56 -2.24", "C 2.47 2.84 -2.24"]}, "heaped": {"shape": "planar", "raised_atoms": 1, "distances_between_neighbours_ang": [2.37, 2.37, 2.64], "each_atom's_nearest_in_the_slab_ang": ["C 4.00", "C 2.18, C 2.24", "C 2.18, C 2.24"], "heights_over_the_clean_slab's_highest_atom_but_H_ang": [3.85, 2.19, 2.19], "largest_move_of_a_slab_atom_but_H_ang": 0.14, "bader_charge_e": 0.32, "atoms'_Hirshfeld_moments_muB": [2.0, 1.4, 1.4], "moment_of_the_cell_muB": 5.0, "work_function_eV": 4.37, "binding_within_the_cluster_lifted_off_and_frozen_eV": 5.61, "binding_of_that_frozen_cluster_to_the_slab_eV": 1.82, "distance_to_its_periodic_image_ang": 10.1, "atoms_from_its_middle_ang": ["Rh -0.35 0.62 1.10", "Rh 1.32 0.35 -0.55", "Rh -0.97 -0.97 -0.55"], "nearest_slab_atoms_ang": ["C 1.01 -0.32 -2.61", "C -0.24 -1.04 -2.60", "C -1.47 -0.31 -2.63", "C 0.99 1.12 -2.63", "C 2.24 -1.04 -2.70", "C -0.23 -2.46 -2.70", "C 2.23 1.82 -2.71", "C -2.70 -1.03 -2.70", "C -1.46 1.12 -2.72", "C -0.25 1.82 -2.72", "C 3.46 -0.32 -2.74", "C -1.46 -3.16 -2.73", "C 3.46 1.10 -2.73", "C -2.69 -2.45 -2.73"]}}, "lone_adatom": {"binding_against_the_free_atom_eV": {"r²SCAN+rVV10": 1.4, "PBEsol": 2.34, "rev-vdW-DF2": 1.89}, "in_r²SCAN+rVV10": {"each_atom's_nearest_in_the_slab_ang": ["C 2.28, C 2.29, C 2.29, C 2.29, C 2.31, C 2.31"], "heights_over_the_clean_slab's_highest_atom_but_H_ang": [1.8], "largest_move_of_a_slab_atom_but_H_ang": 0.02, "bader_charge_e": 0.33, "atoms'_Hirshfeld_moments_muB": [0.9], "moment_of_the_cell_muB": 1.0, "work_function_eV": 3.8}}, "free_atom's_unpaired_electrons": {"r²SCAN+rVV10": 3.0, "PBEsol": 3.0, "rev-vdW-DF2": 3.0, "r²SCAN+rVV10 in VASP": 3.0}, "bulk_metal_cohesive_energy_eV": {"r²SCAN+rVV10": 5.79, "PBEsol": 6.68, "rev-vdW-DF2": 6.11}, "clean_slab_in_r²SCAN+rVV10": {"work_function_eV": 4.27}, "other_runs": "Those of the lone adatom, the clean slab and the other references are in this pair's record of two atoms, and each smaller cluster's in its own.", "run_times": ["relaxations with a learned potential, and not DFT, 4 runs (53 atoms): 1 to 11 s each on one shared H100.", "search for a cluster's structures on the learned potential PET-MAD-S v1.6.0 (53 atoms): 212 s on 8 vCPUs (AMD EPYC).", "search for a cluster's structures on the learned potential PET-OMat-S v1.0.0 (53 atoms): 168 s on 8 vCPUs (AMD EPYC).", "r²SCAN+rVV10 points of a first look at a cluster, in our DFT code, 9 runs (53 atoms): 60 to 207 s each on 8 vCPUs (AMD EPYC, Intel Xeon).", "r²SCAN+rVV10 points of a first look at a cluster (first steps chosen on PET-MAD-S v1.6.0, corrected to them), in our DFT code, 4 runs (53 atoms): 99 to 174 s each on 8 vCPUs (AMD EPYC, Intel Xeon).", "r²SCAN+rVV10 points of a first look at a cluster (first steps chosen on PET-OMat-S v1.0.0, corrected to them), in our DFT code, 5 runs (53 atoms): 149 to 289 s each on 8 vCPUs (Intel Xeon).", "r²SCAN+rVV10 points that relax a cluster, in our DFT code, 3 runs (53 atoms): 60 to 173 s each on 8 vCPUs (AMD EPYC).", "r²SCAN+rVV10 points that relax a cluster (first steps chosen on PET-MAD-S v1.6.0, corrected to them), in our DFT code, 2 runs (53 atoms): 32 to 62 s each on 8 vCPUs (AMD EPYC).", "r²SCAN+rVV10 points that relax a cluster (first steps chosen on PET-OMat-S v1.0.0, corrected to them), in our DFT code, 3 runs (53 atoms): 45 to 562 s each on 8 vCPUs (AMD EPYC).", "r²SCAN+rVV10 points that relax a cluster, with the search for lower states, in our DFT code (53 atoms): 342 s on 16 vCPUs (AMD EPYC).", "r²SCAN+rVV10 points that relax a cluster, with the search for lower states (first steps chosen on PET-MAD-S v1.6.0, corrected to them), in our DFT code (53 atoms): 353 s on 16 vCPUs (Intel Xeon).", "r²SCAN+rVV10 points that relax a cluster, with the search for lower states (first steps chosen on PET-OMat-S v1.0.0, corrected to them), in our DFT code (53 atoms): 432 s on 16 vCPUs (AMD EPYC).", "PBEsol points that relax a cluster, with the search for lower states, in our DFT code (53 atoms): 96 s on 16 vCPUs (AMD EPYC).", "rev-vdW-DF2 points that relax a cluster, with the search for lower states, in our DFT code (53 atoms): 294 s on 16 vCPUs (Intel Xeon).", "r²SCAN+rVV10 single points of a cluster lifted off its slab, with the search for lower states, in our DFT code, 2 runs (3 atoms): 184 to 283 s each on 8 vCPUs (AMD EPYC).", "PBEsol points that relax a cluster, with the search for lower states (first steps chosen on PET-OMat-S v1.0.0, corrected to them), in our DFT code (53 atoms): 130 s on 16 vCPUs (AMD EPYC).", "rev-vdW-DF2 points that relax a cluster, with the search for lower states (first steps chosen on PET-OMat-S v1.0.0, corrected to them), in our DFT code (53 atoms): 154 s on 16 vCPUs (AMD EPYC)."]}